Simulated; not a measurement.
{"subject": "Diffusion of O as an interstitial along the coincidence interface of Al3Sc(111) with N-terminated WC-type TaN(0001)", "series": ["Interstitials diffusing along the coincidence interface of Al3Sc(111) with N-terminated WC-type TaN(0001), in which the moving element changes", "Diffusion of O as an interstitial along interfaces of Al3Sc (L12), in which the liner or cap changes"], "method": "Plane-wave PAW r²SCAN, at a cutoff of 540 eV, with no spin–orbit coupling, zero-point energy, tunnelling or entropy. The periodic cell has 156 sites and one defect, 10.0 Å from its images. Its size is fixed, as are the atoms at its second interface, 13.1 Å away through the Al3Sc and 9.9 Å on the other side. The perfect crystal's cell has 108 sites, and meshes that are about as dense. A learned potential proposed the defect's forms and the hops between them, some of several atoms at once, from 4.5 Å into the Al3Sc, where heights are negative, to 1.0 Å beyond the interface. The guest wasn't tried on the sites of the TaN or inside that, where it may lie lower. An optimiser of ours then relaxed on r²SCAN's forces the forms that might be lowest, and the forms and saddles of the lowest routes, aiming at 0.03 eV/Å, on 4 k-points and with a Gaussian smearing of 0.25 eV. Those runs had no spin. Hops in which atoms pass from site to site in a ring round the cell, or that take an antisite about half its width from the rest of the defect, were left out. Each relaxed hop was traced from end to end, in steps that move no atom by more than about 1 Å, so a short one may have no points but its ends and its top. No frequencies were calculated. Each energy is a single point on 28 k-points, with a search for lower electronic states, extrapolated from a smearing of 0.15 eV. There the program solves a few k-points and interpolates to the rest, and the search's trials take a coarser mesh. The other methods are such single points on r²SCAN's deciding structures, on 28 k-points, scaled to their own volume of Al3Sc: PBEsol (510 eV, lengths × 0.9961) and RPBE (510 eV, lengths × 1.0128). Lengths, charges and moments are r²SCAN's. A route is a chain of hops that carries O on without end, at least partly along the named direction, and its migration barrier is its highest point over that defect's lowest form. Each migration barrier counts from the lowest state in its own cell, so where the interface binds the mover it can have a higher one than the crystal and still carry more.", "known_errors": "In random cases without a gap, a second search, twice as hard and on another potential, changed the easiest direction's value by 0.03 eV on average (2% of the mean value), and by over 0.1 eV in 4 of 32, and the other direction's by 0.02 eV on average (1% of the mean value), and by over 0.1 eV in 3 of 32. In tests, mostly of metals' grain boundaries, a new search in a cell of about twice the area changed the easiest direction's value by 0.15 eV on average (8% of the mean value), and by over 0.1 eV in 7 of 12, and the other direction's by 0.13 eV on average (6% of the mean value), and by over 0.1 eV in 3 of 11. One ordered boundary or interface at 0 K isn't a real one, which is more disordered and has many routes.", "lab_check": "This sort missed its lab check, of activation energies along wires' interfaces. Differences between liners or caps were off by 0.39 eV, or 128% of their measured size. Real liners and caps are often amorphous, and ours are crystals.", "clean_interface": {"method": "r²SCAN", "surface_cells_of_wire_and_partner": [1, 4], "angle_between_their_shortest_lattice_vectors_deg": 0.0, "wire_strain_percent": 0, "partner_principal_strains_percent": [-1.6, -1.6], "wire_thickness_A": 13.1, "partner_thickness_A": 9.9, "wire_atoms_in_a_full_layer": 12, "wire_atoms_added_at_the_interface": 0, "wires_outer_layers": [{"atoms": 12, "spacing_from_the_partners_first_layer_A": 1.2}], "pairs_across_the_interface": {"Al-N": {"shortest_A": 2.01, "within_2.3_A": {"pairs_per_nm2": 31.1, "mean_A": 2.02}}, "Al-Ta": {"shortest_A": 3.06, "within_3.49_A": {"pairs_per_nm2": 31.1, "mean_A": 3.08}}, "Sc-N": {"shortest_A": 2.17, "within_2.89_A": {"pairs_per_nm2": 10.4, "mean_A": 2.17}}, "Sc-Ta": {"shortest_A": 3.2, "within_4.08_A": {"pairs_per_nm2": 10.4, "mean_A": 3.2}}}, "work_of_parting_one_layer_within_the_wire_J_m2": 2.63, "found_by": "learned potentials' searches over translations and the number of the wire's formula units, with the lowest forms relaxed in r²SCAN. The orientation and termination were chosen, and the interface was kept sharp."}, "in_the_perfect_crystal": [{"defect": "O as an interstitial", "searched": {"PET-MAD": {"starts": 25, "forms": 2, "paths": 33}, "r²SCAN": {"forms": 2, "paths": 3, "further_tops_looked_at": 2}}, "forms": [{"form": "A", "O": {"neighbours_A": {"Al": [1.82, 1.82, 1.82], "Sc": [2.12]}, "next_atom_beyond_those_A": 3.19, "Voronoi_volume_A3": 10.5, "Bader_charge_e": -1.87}, "over_the_lowest_form_eV": {"r²SCAN": 0.0}}, {"form": "B", "O": {"neighbours_A": {"Al": [1.76, 1.76], "Sc": [2.21, 2.21]}, "next_atom_beyond_those_A": 2.9, "Voronoi_volume_A3": 10.5, "Bader_charge_e": -1.8}, "over_the_lowest_form_eV": {"r²SCAN": 0.34}}], "main_hops": [{"hop": 1, "between_forms": ["A", "B"], "atoms_that_move_A": [["O", 1.13]], "O_at_the_top": {"neighbours_A": {"Al": [1.76, 1.76]}, "next_atom_beyond_those_A": 2.16, "Voronoi_volume_A3": 10.7, "Bader_charge_e": -1.82}, "top_over_its_two_ends_eV": {"r²SCAN": [0.46, 0.12]}, "top_over_the_lowest_form_eV": {"r²SCAN": 0.46}}, {"hop": 2, "between_forms": ["A", "B"], "atoms_that_move_A": [["O", 2.09]], "O_at_the_top": {"neighbours_A": {"Al": [1.82, 2.06, 2.07], "Sc": [2.18, 2.18]}, "next_atom_beyond_those_A": 2.62, "Voronoi_volume_A3": 9.7, "Bader_charge_e": -1.87}, "top_over_its_two_ends_eV": {"r²SCAN": [0.59, 0.25]}, "top_over_the_lowest_form_eV": {"r²SCAN": 0.59}}], "lowest_route_in_any_direction": {"hops_in_a_repeat": 4, "repeat_A": 4.09, "highest_hop": 2, "migration_barrier_eV": {"r²SCAN": 0.59, "PBEsol": 0.43, "RPBE": 0.52}}}], "at_the_interface": [{"defect": "O as an interstitial", "searched": {"PET-MAD": {"starts": 122, "forms": 21, "paths": 98}, "r²SCAN": {"forms": 4, "paths": 2, "further_tops_looked_at": 3}}, "forms": [{"form": "A", "O": {"height_A": -1.43, "neighbours_A": {"Al": [1.8, 1.84, 1.84], "Sc": [2.07]}, "next_atom_beyond_those_A": 2.51, "Voronoi_volume_A3": 10.1}, "over_the_lowest_form_eV": {"r²SCAN": 0.0}}, {"form": "B", "O": {"height_A": -1.43, "neighbours_A": {"Al": [1.8, 1.84, 1.84], "Sc": [2.07]}, "next_atom_beyond_those_A": 2.51, "Voronoi_volume_A3": 10.1}, "over_the_lowest_form_eV": {"r²SCAN": 0.0}}, {"form": "C", "O": {"height_A": -2.46, "neighbours_A": {"Al": [1.79, 1.79], "Sc": [2.11, 2.17]}, "next_atom_beyond_those_A": 2.78, "Voronoi_volume_A3": 10.3}, "over_the_lowest_form_eV": {"r²SCAN": 1.14}}], "main_hops": [{"hop": 1, "between_forms": ["A", "A"], "atoms_that_move_A": [["O", 2.5]], "O_at_the_top": {"height_A": -2.05, "neighbours_A": {"Al": [1.75, 1.85, 1.95], "Sc": [2.22]}, "next_atom_beyond_those_A": 2.89, "Voronoi_volume_A3": 10.7}, "top_over_its_two_ends_eV": {"r²SCAN": [1.22, 1.22]}, "top_over_the_lowest_form_eV": {"r²SCAN": 1.22}}, {"hop": 2, "between_forms": ["A", "C"], "atoms_that_move_A": [["O", 1.96]], "O_at_the_top": {"height_A": -2.08, "neighbours_A": {"Al": [1.81, 2.08, 2.16], "Sc": [2.08, 2.19]}, "next_atom_beyond_those_A": 2.63, "Voronoi_volume_A3": 9.7}, "top_over_its_two_ends_eV": {"r²SCAN": [1.34, 0.2]}, "top_over_the_lowest_form_eV": {"r²SCAN": 1.34}}], "lowest_route_along_[10-1]": {"hops_in_a_repeat": 3, "repeat_A": {"[10-1]": 2.89, "[-12-1]": 5.01}, "highest_hop": 2, "migration_barrier_eV": {"r²SCAN": 1.34, "PBEsol": 1.07, "RPBE": 1.13}}, "lowest_route_along_[-12-1]": {"hops_in_a_repeat": 3, "repeat_A": {"[10-1]": 2.89, "[-12-1]": 5.01}, "highest_hop": 2, "migration_barrier_eV": {"r²SCAN": 1.34, "PBEsol": 1.07, "RPBE": 1.13}}}], "result": {"in the perfect crystal": {"migration_barrier_eV": {"r²SCAN": 0.59, "PBEsol": 0.43, "RPBE": 0.52}}, "along [10-1]": {"migration_barrier_eV": {"r²SCAN": 1.34, "PBEsol": 1.07, "RPBE": 1.13}}, "along [-12-1]": {"migration_barrier_eV": {"r²SCAN": 1.34, "PBEsol": 1.07, "RPBE": 1.13}}, "segregation_energy_eV_negative_if_bound": {"r²SCAN": -1.2, "PBEsol": -1.04, "RPBE": -0.98}, "easiest_top_over_the_lowest_state_in_the_perfect_crystal_eV": {"r²SCAN": 0.14, "PBEsol": 0.03, "RPBE": 0.15}, "easiest_direction_less_the_perfect_crystal_eV": {"r²SCAN": 0.75, "PBEsol": 0.64, "RPBE": 0.61}, "agreement": "The methods agree on the sign. In r²SCAN, PBEsol and RPBE the migration barrier is higher along the interface. They span 0.14 eV, or 19% of the largest.", "with_the_segregation_energy_counted": {"about": "That difference plus the segregation energy is the change in the activation energy of the flux that this defect carries, while it's dilute and in equilibrium with the perfect crystal. A strongly bound one soon fills its sites, and then gains less. Another defect may carry more.", "easiest_direction_less_the_perfect_crystal_eV": {"r²SCAN": -0.44, "PBEsol": -0.4, "RPBE": -0.37}, "agreement": "The methods agree on the sign. In r²SCAN, PBEsol and RPBE that flux has a lower activation energy along the interface. They span 0.07 eV, or 16% of the largest."}, "log10_rates": {"about": "The common logarithm of (kT/h) exp(−E/kT), per second, with that migration barrier as E. The prefactor is assumed, and entropies and correlation are left out, so it may be off by a few powers of ten. It's for a defect that is already there.", "at_100_C": {"easiest direction": {"r²SCAN": -5.2, "PBEsol": -1.6, "RPBE": -2.4, "spread": 3.6}, "perfect crystal": {"r²SCAN": 4.9, "PBEsol": 7.1, "RPBE": 5.9, "spread": 2.2}}, "at_400_C": {"easiest direction": {"r²SCAN": 3.1, "PBEsol": 5.1, "RPBE": 4.7, "spread": 2.0}, "perfect crystal": {"r²SCAN": 8.7, "PBEsol": 9.9, "RPBE": 9.3, "spread": 1.2}}}}, "structures": {"of": "O as an interstitial, at the interface, relaxed in r²SCAN", "cell_A": [[8.6688, 5.0049, 0.0], [-8.6688, 5.0049, 0.0], [-2.8896, 1.6683, 22.9648]], "interface_at_z_A": 11.48, "symbols": "Sc Al Al Al Ta Ta Ta Ta N N N N Sc Al Al Al Ta Ta Ta Ta N N N N Sc Al Al Al Ta Ta Ta Ta N N N N Sc Al Al Al Sc Al Al Al Sc Al Al Al Sc Al Al Al Al Al Al Sc N N N N Ta Ta Ta Ta N N N N Ta Ta Ta Ta N N N N Sc Al Al Al Sc Al Al Al Sc Al Al Al Sc Al Al Al Al Al Al Sc N N N N Ta Ta Ta Ta N N N N Ta Ta Ta Ta N N N N Sc Al Al Al Sc Al Al Al Sc Al Al Al Sc Al Al Al Al Al Al Sc N N N N Ta Ta Ta Ta N N N N Ta Ta Ta Ta N N N N O", "lowest_form_A": [[-2.89, 5.0, 22.12], [1.42, 2.52, 21.87], [-0.0, 4.97, 21.87], [-1.42, 2.52, 21.87], [-0.0, 1.66, 19.3], [1.45, 4.17, 19.3], [2.89, 1.67, 19.3], [-1.45, 4.17, 19.3], [-1.4, 5.86, 20.74], [-2.89, 3.28, 20.74], [-4.38, 5.86, 20.74], [-0.0, 3.34, 20.67], [-5.78, 10.01, 22.12], [-1.47, 7.52, 21.87], [-2.89, 9.98, 21.87], [-4.31, 7.52, 21.87], [-2.89, 6.67, 19.3], [-1.44, 9.18, 19.3], [-0.0, 6.67, 19.3], [-4.34, 9.18, 19.3], [-4.29, 10.87, 20.74], [-5.78, 8.29, 20.74], [-7.27, 10.87, 20.74], [-2.89, 8.34, 20.67], [-0.0, 10.01, 22.12], [4.31, 7.52, 21.87], [2.89, 9.98, 21.87], [1.47, 7.52, 21.87], [2.89, 6.67, 19.3], [4.34, 9.18, 19.3], [5.78, 6.67, 19.3], [1.44, 9.18, 19.3], [1.49, 10.87, 20.74], [-0.0, 8.29, 20.74], [-1.49, 10.87, 20.74], [2.89, 8.34, 20.67], [2.89, 1.66, 1.31], [-1.47, 4.18, 1.42], [0.0, 1.63, 1.42], [1.47, 4.18, 1.42], [-2.89, 4.99, 3.75], [1.45, 2.49, 3.75], [0.0, 5.0, 3.74], [-1.45, 2.49, 3.75], [0.0, 3.32, 6.14], [4.3, 0.82, 6.07], [2.88, 3.33, 6.1], [1.44, 0.82, 6.1], [2.83, 1.65, 8.45], [-1.42, 4.15, 8.49], [-0.01, 1.66, 8.49], [1.43, 4.15, 8.5], [1.49, 2.48, 10.92], [0.01, 5.06, 10.91], [-1.48, 2.46, 10.92], [-2.89, 4.96, 10.77], [-1.41, 5.85, 12.11], [-2.89, 3.29, 12.12], [-4.37, 5.86, 12.11], [0.0, 3.34, 12.0], [0.0, 1.67, 13.5], [1.45, 4.17, 13.5], [2.89, 1.67, 13.53], [-1.44, 4.18, 13.5], [-1.45, 5.84, 14.96], [-2.89, 3.34, 14.96], [-4.33, 5.84, 14.96], [0.0, 3.34, 14.95], [0.0, 1.67, 16.4], [1.44, 4.17, 16.4], [2.89, 1.67, 16.41], [-1.44, 4.17, 16.4], [-1.45, 5.84, 17.85], [-2.89, 3.34, 17.85], [-4.33, 5.84, 17.85], [0.0, 3.34, 17.85], [0.0, 6.66, 1.31], [-4.36, 9.18, 1.42], [-2.89, 6.63, 1.42], [-1.42, 9.18, 1.42], [-5.78, 10.0, 3.75], [-1.43, 7.49, 3.74], [-2.89, 10.01, 3.74], [-4.34, 7.49, 3.74], [-2.89, 8.33, 6.13], [1.45, 5.82, 6.1], [0.01, 8.33, 6.1], [-1.41, 5.83, 6.07], [0.07, 6.66, 8.45], [-4.34, 9.15, 8.48], [-2.89, 6.56, 8.28], [-1.44, 9.15, 8.48], [-1.41, 7.5, 10.97], [-2.89, 10.06, 10.94], [-4.36, 7.5, 10.97], [-5.77, 9.99, 10.75], [-4.31, 10.86, 12.11], [-5.78, 8.31, 12.12], [-7.25, 10.86, 12.11], [-2.89, 8.38, 12.08], [-2.89, 6.67, 13.51], [-1.44, 9.18, 13.52], [0.0, 6.67, 13.53], [-4.34, 9.18, 13.52], [-4.34, 10.85, 14.96], [-5.78, 8.35, 14.96], [-7.22, 10.84, 14.96], [-2.89, 8.35, 14.96], [-2.89, 6.67, 16.4], [-1.44, 9.18, 16.41], [0.0, 6.67, 16.41], [-4.34, 9.18, 16.41], [-4.34, 10.84, 17.85], [-5.78, 8.35, 17.85], [-7.22, 10.84, 17.85], [-2.89, 8.34, 17.85], [5.78, 6.66, 1.31], [1.42, 9.18, 1.42], [2.89, 6.64, 1.42], [4.36, 9.18, 1.42], [-0.0, 10.0, 3.75], [4.34, 7.49, 3.75], [2.89, 10.0, 3.74], [1.44, 7.49, 3.74], [2.89, 8.32, 6.14], [7.21, 5.83, 6.1], [5.78, 8.33, 6.11], [4.35, 5.83, 6.1], [5.78, 6.66, 8.49], [1.46, 9.16, 8.5], [2.9, 6.66, 8.49], [4.31, 9.16, 8.49], [4.38, 7.46, 10.92], [2.88, 10.07, 10.91], [1.4, 7.48, 10.92], [-0.0, 9.99, 10.75], [1.48, 10.86, 12.1], [0.0, 8.31, 12.12], [-1.47, 10.86, 12.11], [2.89, 8.34, 12.0], [2.89, 6.67, 13.5], [4.34, 9.18, 13.5], [5.78, 6.68, 13.53], [1.44, 9.18, 13.5], [1.44, 10.84, 14.96], [0.0, 8.35, 14.96], [-1.44, 10.85, 14.96], [2.89, 8.34, 14.95], [2.89, 6.68, 16.4], [4.34, 9.18, 16.4], [5.78, 6.67, 16.41], [1.45, 9.18, 16.4], [1.44, 10.84, 17.85], [0.0, 8.35, 17.85], [-1.44, 10.84, 17.85], [2.89, 8.34, 17.85], [5.78, 1.89, 10.05]], "top_of_the_easiest_route_A": [[-2.89, 5.0, 22.12], [1.42, 2.52, 21.87], [0.0, 4.97, 21.87], [-1.42, 2.52, 21.87], [0.0, 1.66, 19.3], [1.45, 4.17, 19.3], [2.89, 1.67, 19.3], [-1.45, 4.17, 19.3], [-1.4, 5.86, 20.74], [-2.89, 3.28, 20.74], [-4.38, 5.86, 20.74], [0.0, 3.34, 20.67], [-5.78, 10.01, 22.12], [-1.47, 7.52, 21.87], [-2.89, 9.98, 21.87], [-4.31, 7.52, 21.87], [-2.89, 6.67, 19.3], [-1.44, 9.18, 19.3], [0.0, 6.67, 19.3], [-4.34, 9.18, 19.3], [-4.29, 10.87, 20.74], [-5.78, 8.29, 20.74], [-7.27, 10.87, 20.74], [-2.89, 8.34, 20.67], [0.0, 10.01, 22.12], [4.31, 7.52, 21.87], [2.89, 9.98, 21.87], [1.47, 7.52, 21.87], [2.89, 6.67, 19.3], [4.34, 9.18, 19.3], [5.78, 6.67, 19.3], [1.44, 9.18, 19.3], [1.49, 10.87, 20.74], [0.0, 8.29, 20.74], [-1.49, 10.87, 20.74], [2.89, 8.34, 20.67], [2.9, 1.69, 1.31], [-1.46, 4.2, 1.42], [0.01, 1.66, 1.43], [1.48, 4.21, 1.42], [-2.87, 5.03, 3.75], [1.46, 2.52, 3.75], [0.02, 5.04, 3.74], [-1.44, 2.53, 3.75], [0.02, 3.37, 6.15], [4.34, 0.89, 6.07], [2.9, 3.37, 6.1], [1.46, 0.88, 6.1], [2.84, 1.74, 8.46], [-1.37, 4.18, 8.5], [-0.01, 1.71, 8.52], [1.42, 4.21, 8.51], [1.48, 2.48, 10.9], [0.03, 5.06, 10.92], [-1.48, 2.47, 10.92], [-2.85, 4.99, 10.8], [-1.4, 5.85, 12.11], [-2.88, 3.3, 12.11], [-4.38, 5.86, 12.06], [-0.0, 3.34, 12.01], [-0.0, 1.66, 13.5], [1.44, 4.17, 13.5], [2.88, 1.66, 13.53], [-1.45, 4.17, 13.5], [-1.45, 5.83, 14.96], [-2.89, 3.34, 14.96], [-4.33, 5.83, 14.95], [-0.0, 3.33, 14.95], [-0.0, 1.66, 16.4], [1.44, 4.17, 16.4], [2.89, 1.66, 16.41], [-1.45, 4.17, 16.4], [-1.45, 5.84, 17.85], [-2.89, 3.34, 17.85], [-4.33, 5.84, 17.85], [-0.0, 3.34, 17.85], [0.0, 6.69, 1.31], [-4.36, 9.22, 1.42], [-2.88, 6.67, 1.42], [-1.41, 9.21, 1.42], [-5.77, 10.04, 3.76], [-1.42, 7.53, 3.75], [-2.88, 10.06, 3.74], [-4.34, 7.53, 3.75], [-2.88, 8.41, 6.12], [1.45, 5.88, 6.11], [0.01, 8.38, 6.12], [-1.43, 5.87, 6.1], [0.02, 6.72, 8.5], [-4.3, 9.23, 8.49], [-2.74, 6.8, 8.35], [-1.46, 9.23, 8.51], [-1.34, 7.5, 10.93], [-2.89, 10.05, 10.9], [-4.44, 7.49, 10.93], [-5.77, 10.0, 10.75], [-4.3, 10.86, 12.1], [-5.79, 8.31, 12.13], [-7.25, 10.86, 12.11], [-2.89, 8.32, 11.97], [-2.89, 6.66, 13.49], [-1.44, 9.17, 13.5], [0.0, 6.67, 13.53], [-4.34, 9.17, 13.5], [-4.34, 10.84, 14.96], [-5.78, 8.34, 14.96], [-7.22, 10.84, 14.96], [-2.89, 8.34, 14.95], [-2.89, 6.67, 16.4], [-1.45, 9.17, 16.4], [-0.0, 6.67, 16.41], [-4.33, 9.17, 16.4], [-4.34, 10.84, 17.85], [-5.78, 8.34, 17.85], [-7.22, 10.84, 17.85], [-2.89, 8.34, 17.84], [5.78, 6.69, 1.31], [1.42, 9.21, 1.42], [2.9, 6.67, 1.43], [4.36, 9.21, 1.42], [0.0, 10.04, 3.76], [4.35, 7.54, 3.76], [2.9, 10.04, 3.75], [1.45, 7.54, 3.76], [2.9, 8.39, 6.19], [7.23, 5.89, 6.11], [5.8, 8.41, 6.13], [4.35, 5.9, 6.11], [5.78, 6.74, 8.48], [1.47, 9.21, 8.52], [2.89, 6.7, 8.52], [4.25, 9.17, 8.58], [4.37, 7.49, 10.91], [2.85, 10.01, 10.98], [1.42, 7.47, 10.92], [0.01, 10.03, 10.77], [1.46, 10.86, 12.13], [0.01, 8.31, 12.12], [-1.48, 10.85, 12.11], [2.88, 8.32, 12.05], [2.89, 6.66, 13.51], [4.34, 9.17, 13.5], [5.78, 6.67, 13.52], [1.44, 9.17, 13.51], [1.44, 10.84, 14.96], [-0.0, 8.34, 14.96], [-1.44, 10.84, 14.96], [2.89, 8.34, 14.96], [2.89, 6.67, 16.4], [4.33, 9.17, 16.4], [5.78, 6.67, 16.41], [1.44, 9.17, 16.41], [1.44, 10.84, 17.85], [-0.0, 8.34, 17.85], [-1.44, 10.84, 17.85], [2.89, 8.34, 17.85], [4.68, 1.02, 9.4]]}, "run_times": ["search for forms and paths on the learned potential PET-MAD (157 atoms): 1,641 s on 16 vCPUs (AMD EPYC).", "r²SCAN relaxations of forms, paths and saddles in the DFT code, 14 runs (109 to 157 atoms): 162 to 2,862 s each on 8 vCPUs (AMD EPYC, AMD EPYC 9755, Intel Xeon).", "search for forms and paths on the learned potential PET-MAD, 10 runs (109 to 157 atoms): 3 to 643 s each on 8 vCPUs (AMD EPYC, Intel Xeon).", "r²SCAN single point, with a search for lower electronic states, in the DFT code, 6 runs (156 to 157 atoms): 718 to 2,048 s each on 16 vCPUs (AMD EPYC, Intel Xeon).", "PBEsol stresses of the perfect crystal, for its lattice, in the DFT code (4 atoms): 5 s on 16 vCPUs (AMD EPYC).", "PBEsol single point, with a search for lower electronic states, in the DFT code, 3 runs (157 atoms): 24 to 38 s each on one H100.", "RPBE stresses of the perfect crystal, for its lattice, in the DFT code (4 atoms): 5 s on 16 vCPUs (AMD EPYC).", "RPBE single point, with a search for lower electronic states, in the DFT code, 3 runs (157 atoms): 29 to 39 s each on one H100.", "PBEsol single point, with a search for lower electronic states, in the DFT code (156 atoms): 1,276 s on 16 vCPUs (Intel Xeon).", "RPBE single point, with a search for lower electronic states, in the DFT code (156 atoms): 359 s on 16 vCPUs (AMD EPYC).", "r²SCAN single point, with a search for lower electronic states, in the DFT code, 5 runs (108 to 109 atoms): 304 to 815 s each on 8 vCPUs (AMD EPYC, Intel Xeon).", "PBEsol single point, with a search for lower electronic states, in the DFT code, 3 runs (108 to 109 atoms): 174 to 299 s each on 8 vCPUs (AMD EPYC, Intel Xeon).", "RPBE single point, with a search for lower electronic states, in the DFT code, 3 runs (108 to 109 atoms): 138 to 322 s each on 8 vCPUs (AMD EPYC, AMD EPYC 9755, Intel Xeon)."]}